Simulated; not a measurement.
{"subject": "Diffusion of Mg in place of Al, with one Al vacancy, along the Σ5 (310)[001] symmetric tilt boundary of IrAl (CsCl type)", "series": ["Vacancies, alone or with a guest, diffusing along the Σ5 (310)[001] symmetric tilt boundary of IrAl (CsCl type), in which the moving element changes", "Diffusion of Mg in place of Al, with one Al vacancy, along grain boundaries of IrAl (CsCl type), in which the boundary changes"], "method": "Plane-wave PAW r²SCAN, at a cutoff of 570 eV, with no spin–orbit coupling, zero-point energy, tunnelling or entropy. The periodic cell has 156 sites and one defect, 9.0 Å from its images. Its size is fixed, as are the atoms at its second boundary, 12.8 Å away. The perfect crystal's cell has 128 sites, and meshes that are about as dense. The perfect crystal's lowest form was also relaxed in r²SCAN in a cell of 432 sites. That changes its lowest energy by -0.15 eV in r²SCAN, and the segregation energies count from there. PBEsol and RPBE take r²SCAN's change. The perfect crystal's barriers are still the smaller cell's. A learned potential proposed the defect's forms and the hops between them, some of several atoms at once, within about 4.5 Å of the boundary. An optimiser of ours then relaxed on r²SCAN's forces the forms that might be lowest, and the forms and saddles of the lowest routes, aiming at 0.03 eV/Å, on 4 k-points and with a Gaussian smearing of 0.25 eV. Those runs had no spin. It passed by those of the host's hops that the potential, corrected by the case's DFT results, put about 0.3 eV or more under their route's top. Hops in which atoms pass from site to site in a ring round the cell, or that take an antisite about half its width from the rest of the defect, were left out. Each relaxed hop was traced from end to end, in steps that move no atom by more than about 1 Å, so a short one may have no points but its ends and its top. No frequencies were calculated. Each energy is a single point on 26 k-points, with a search for lower electronic states, extrapolated from a smearing of 0.15 eV. There the program solves a few k-points and interpolates to the rest, and the search's trials take a coarser mesh. The other methods are such single points on r²SCAN's deciding structures, on 26 k-points, scaled to their own volume of IrAl: PBEsol (330 eV, lengths × 0.9984) and RPBE (330 eV, lengths × 1.0128). Lengths, charges and moments are r²SCAN's. A route is a chain of hops that carries Mg on without end, at least partly along the named direction, and its migration barrier is its highest point over that defect's lowest form. A guest and its vacancy or extra atom travel together, within about half the cell's width, so routes on which they part are left out. Of the host's atoms only Al was sent from site to site, so forms and routes with antisites weren't sought, though any that turned up count. They could raise or lower the barrier. Each migration barrier counts from the lowest state in its own cell, so where the boundary binds the mover it can have a higher one than the crystal and still carry more.", "known_errors": "In random cases without a gap, a second search, twice as hard and on another potential, changed the easiest direction's value by 0.03 eV on average (2% of the mean value), and by over 0.1 eV in 4 of 32, and the other direction's by 0.02 eV on average (1% of the mean value), and by over 0.1 eV in 3 of 32. In tests, mostly of metals' grain boundaries, a new search in a cell of about twice the area changed the easiest direction's value by 0.15 eV on average (8% of the mean value), and by over 0.1 eV in 7 of 12, and the other direction's by 0.13 eV on average (6% of the mean value), and by over 0.1 eV in 3 of 11. One ordered boundary or interface at 0 K isn't a real one, which is more disordered and has many routes. Perfect IrAl is barely stable against vacancies, and in r²SCAN slightly unstable. ", "lab_check": "Too few measurements could be compared to pass or fail our migration barriers in conducting compounds. The mean error of r²SCAN was 1.56 eV for 3 loosely measured activation energies of guests in films of TiN (205% of their size, with all of ours too high). Such measurements disagree widely, and a film may have open gaps between its grains.", "clean_boundary": {"method": "r²SCAN", "crystal": "CsCl type", "sigma": 5, "disorientation_deg": 36.87, "energy_J_m2": 1.369, "excess_volume_A": 0.5, "work_of_separation_J_m2": 3.67, "roomiest_hole_radius_A": 2.25, "roomiest_hole_radius_in_the_bulk_A": 1.67, "repeat_in_coincidence_cells": 1, "found_by": "A search of 1,011 trials on interatomic potentials, ranked by the learned PET-MAD, varied the grains' slide, the boundary's number of atoms and its repeat, at the crystal's composition. r²SCAN relaxed the lowest candidates, and this is the lowest of those that ended soundly, or the simplest that ties with it."}, "in_the_perfect_crystal": [{"defect": "Mg in place of Al, with one Al vacancy", "searched": {"PET-MAD": {"starts": 20, "forms": 5, "paths": 4}, "r²SCAN": {"forms": 5, "paths": 2}}, "forms": [{"form": "A", "Mg": {"neighbours_A": {"Ir": [2.63, 2.63, 2.63, 2.63, 2.63, 2.64, 2.64, 2.64], "Al": [2.97, 2.97, 2.97, 2.97, 2.99, 2.99]}, "next_atom_beyond_those_A": 4.23, "Voronoi_volume_A3": 13.8, "from_the_nearest_Al_site_A": 0.0, "Bader_charge_e": 1.64}, "emptiest_Al_site_before_it_was_emptied": {"neighbours_A": {"Ir": [2.59, 2.59, 2.59, 2.59, 2.59, 2.59, 2.59, 2.59], "Al": [2.99, 2.99, 2.99, 2.99, 2.99, 2.99]}, "next_atom_beyond_those_A": 4.23, "Voronoi_volume_A3": 13.4}, "nearest_atom_to_that_site_now_A": 2.59, "Mg_to_that_A": 6.69, "over_the_lowest_form_eV": {"r²SCAN": 0.0}}, {"form": "B", "Mg": {"neighbours_A": {"Ir": [2.62, 2.63, 2.63, 2.63, 2.64, 2.64, 2.64, 2.66], "Al": [2.96, 2.96, 2.96, 2.99, 2.99, 2.99]}, "next_atom_beyond_those_A": 4.21, "Voronoi_volume_A3": 13.9, "from_the_nearest_Al_site_A": 0.03, "Bader_charge_e": 1.64}, "emptiest_Al_site_before_it_was_emptied": {"neighbours_A": {"Ir": [2.59, 2.59, 2.59, 2.59, 2.59, 2.59, 2.59, 2.59], "Al": [2.99, 2.99, 2.99, 2.99, 2.99, 2.99]}, "next_atom_beyond_those_A": 4.23, "Voronoi_volume_A3": 13.4}, "nearest_atom_to_that_site_now_A": 2.54, "Mg_to_that_A": 5.16, "over_the_lowest_form_eV": {"r²SCAN": 0.04}}, {"form": "C", "Mg": {"neighbours_A": {"Ir": [2.62, 2.62, 2.64, 2.64, 2.64, 2.64, 2.64, 2.64], "Al": [2.95, 2.95, 2.96, 2.96, 2.98, 2.98]}, "next_atom_beyond_those_A": 4.21, "Voronoi_volume_A3": 13.8, "from_the_nearest_Al_site_A": 0.02, "Bader_charge_e": 1.64}, "emptiest_Al_site_before_it_was_emptied": {"neighbours_A": {"Ir": [2.59, 2.59, 2.59, 2.59, 2.59, 2.59, 2.59, 2.59], "Al": [2.99, 2.99, 2.99, 2.99, 2.99, 2.99]}, "next_atom_beyond_those_A": 4.23, "Voronoi_volume_A3": 13.4}, "nearest_atom_to_that_site_now_A": 2.58, "Mg_to_that_A": 4.22, "over_the_lowest_form_eV": {"r²SCAN": 0.06}}, {"form": "D", "Mg": {"neighbours_A": {"Ir": [2.61, 2.61, 2.61, 2.61, 2.66, 2.66, 2.66, 2.66], "Al": [2.96, 2.96, 2.96, 2.96, 3.03]}, "next_atom_beyond_those_A": 4.14, "Voronoi_volume_A3": 14.2, "from_the_nearest_Al_site_A": 0.06, "Bader_charge_e": 1.63}, "emptiest_Al_site_before_it_was_emptied": {"neighbours_A": {"Ir": [2.59, 2.59, 2.59, 2.59, 2.59, 2.59, 2.59, 2.59], "Al": [2.99, 2.99, 2.99, 2.99, 2.99, 2.99]}, "next_atom_beyond_those_A": 4.23, "Voronoi_volume_A3": 13.4}, "nearest_atom_to_that_site_now_A": 2.6, "Mg_to_that_A": 2.94, "over_the_lowest_form_eV": {"r²SCAN": 0.25}}], "main_hops": [{"hop": 1, "between_forms": ["D", "D"], "atoms_that_move_A": [["Mg", 2.88]], "Mg_at_the_top": {"neighbours_A": {"Ir": [2.36, 2.36, 2.36, 2.36]}, "next_atom_beyond_those_A": 3.29, "Voronoi_volume_A3": 17.8, "Bader_charge_e": 1.58}, "top_over_its_two_ends_eV": {"r²SCAN": [2.63, 2.63]}, "top_over_the_lowest_form_eV": {"r²SCAN": 2.88}}], "lowest_route_in_any_direction": {"hops_in_a_repeat": 5, "repeat_A": 2.99, "highest_hop": 1, "migration_barrier_eV": {"r²SCAN": 2.88, "PBEsol": 2.78, "RPBE": 2.56}}}], "at_the_boundary": [{"defect": "Mg in place of Al, with one Al vacancy", "searched": {"PET-MAD": {"starts": 91, "forms": 84, "paths": 129}, "r²SCAN": {"forms": 16, "paths": 10}}, "forms": [{"form": "A", "Mg": {"height_A": 0.0, "neighbours_A": {"Ir": [2.7, 2.7, 3.02, 3.03, 3.03, 3.03], "Al": [2.78, 3.22, 3.22, 3.22, 3.22]}, "next_atom_beyond_those_A": 3.56, "Voronoi_volume_A3": 19.9, "from_the_nearest_Al_site_A": 1.32, "Bader_charge_e": 1.65}, "emptiest_Al_site_before_it_was_emptied": {"height_A": 1.3, "neighbours_A": {"Ir": [2.52, 2.52, 2.55, 2.55, 2.64, 2.64], "Al": [2.6, 2.88, 2.92, 2.99, 2.99, 3.11]}, "next_atom_beyond_those_A": 3.96, "Voronoi_volume_A3": 14.5}, "nearest_atom_to_that_site_now_A": 1.32, "Mg_to_that_A": 1.32, "over_the_lowest_form_eV": {"r²SCAN": 0.0}}, {"form": "B", "Mg": {"height_A": 1.21, "neighbours_A": {"Al": [2.54, 2.89, 2.93, 3.04, 3.14], "Ir": [2.56, 2.6, 2.64, 2.66, 2.77, 2.8]}, "next_atom_beyond_those_A": 3.58, "Voronoi_volume_A3": 16.1, "from_the_nearest_Al_site_A": 0.15, "Bader_charge_e": 1.6}, "emptiest_Al_site_before_it_was_emptied": {"height_A": 1.3, "neighbours_A": {"Ir": [2.52, 2.52, 2.55, 2.55, 2.64, 2.64], "Al": [2.6, 2.88, 2.92, 2.99, 2.99, 3.11]}, "next_atom_beyond_those_A": 3.96, "Voronoi_volume_A3": 14.5}, "nearest_atom_to_that_site_now_A": 2.22, "Mg_to_that_A": 2.89, "over_the_lowest_form_eV": {"r²SCAN": 0.8}}, {"form": "C", "Mg": {"height_A": 1.96, "neighbours_A": {"Ir": [2.59, 2.59, 2.69, 2.69, 2.74, 2.74, 2.78, 2.78], "Al": [2.92, 2.94, 2.94, 3.14]}, "next_atom_beyond_those_A": 3.87, "Voronoi_volume_A3": 15.4, "from_the_nearest_Al_site_A": 0.0, "Bader_charge_e": 1.63}, "emptiest_Al_site_before_it_was_emptied": {"height_A": 3.09, "neighbours_A": {"Ir": [2.49, 2.49, 2.6, 2.6, 2.61, 2.61, 2.63, 2.63]}, "next_atom_beyond_those_A": 2.96, "Voronoi_volume_A3": 13.4}, "nearest_atom_to_that_site_now_A": 2.38, "Mg_to_that_A": 3.02, "over_the_lowest_form_eV": {"r²SCAN": 2.14}}, {"form": "D", "Mg": {"height_A": 3.11, "neighbours_A": {"Ir": [2.53, 2.54, 2.63, 2.63, 2.64, 2.64, 2.67, 2.68], "Al": [2.94, 2.95, 2.96, 2.97, 3.23]}, "next_atom_beyond_those_A": 4.17, "Voronoi_volume_A3": 14.0, "from_the_nearest_Al_site_A": 0.02, "Bader_charge_e": 1.62}, "emptiest_Al_site_before_it_was_emptied": {"height_A": 1.96, "neighbours_A": {"Ir": [2.53, 2.53, 2.66, 2.66, 2.7, 2.7, 2.72, 2.72], "Al": [2.92, 2.99, 2.99, 3.02, 3.18]}, "next_atom_beyond_those_A": 3.91, "Voronoi_volume_A3": 14.6}, "nearest_atom_to_that_site_now_A": 2.54, "Mg_to_that_A": 3.03, "over_the_lowest_form_eV": {"r²SCAN": 2.55}}], "main_hops": [{"hop": 1, "between_forms": ["A", "one that isn't listed"], "atoms_that_move_A": [["Al", 2.87], ["Mg", 1.21]], "Mg_at_the_top": {"height_A": 1.11, "neighbours_A": {"Al": [2.59, 2.86, 2.96, 2.98, 3.14, 3.19], "Ir": [2.6, 2.6, 2.64, 2.69, 2.72, 2.76]}, "next_atom_beyond_those_A": 3.69, "Voronoi_volume_A3": 15.9}, "top_over_the_lowest_form_eV": {"r²SCAN": 1.68}}, {"hop": 2, "between_forms": ["B", "B"], "atoms_that_move_A": [["Mg", 2.78]], "Mg_at_the_top": {"height_A": 0.89, "neighbours_A": {"Ir": [2.39, 2.53, 2.54], "Al": [2.66, 2.67]}, "next_atom_beyond_those_A": 3.13, "Voronoi_volume_A3": 18.5, "Bader_charge_e": 1.57}, "top_over_its_two_ends_eV": {"r²SCAN": [0.89, 0.89]}, "top_over_the_lowest_form_eV": {"r²SCAN": 1.68}}, {"hop": 3, "between_forms": ["C", "D"], "atoms_that_move_A": [["Mg", 3.03]], "Mg_at_the_top": {"height_A": 2.45, "neighbours_A": {"Ir": [2.38, 2.38, 2.44, 2.44]}, "next_atom_beyond_those_A": 3.31, "Voronoi_volume_A3": 19.2, "Bader_charge_e": 1.58}, "top_over_its_two_ends_eV": {"r²SCAN": [2.66, 2.24]}, "top_over_the_lowest_form_eV": {"r²SCAN": 4.79}}], "lowest_route_along_[001]": {"hops_in_a_repeat": 5, "repeat_A": {"[001]": 2.99, "[1-30]": 0.0}, "highest_hop": 2, "migration_barrier_eV": {"r²SCAN": 1.68, "PBEsol": 1.67, "RPBE": 1.56}}, "lowest_route_along_[1-30]": {"hops_in_a_repeat": 19, "repeat_A": {"[001]": 0.0, "[1-30]": 9.47}, "highest_hop": 3, "migration_barrier_eV": {"r²SCAN": 4.79, "PBEsol": 4.83, "RPBE": 4.36}}}], "result": {"in the perfect crystal": {"migration_barrier_eV": {"r²SCAN": 2.88, "PBEsol": 2.78, "RPBE": 2.56}}, "along [001]": {"migration_barrier_eV": {"r²SCAN": 1.68, "PBEsol": 1.67, "RPBE": 1.56}}, "along [1-30]": {"migration_barrier_eV": {"r²SCAN": 4.79, "PBEsol": 4.83, "RPBE": 4.36}}, "easiest_direction_less_the_perfect_crystal_eV": {"r²SCAN": -1.2, "PBEsol": -1.11, "RPBE": -1.0}, "with_the_segregation_energy_counted": {"about": "That difference plus the segregation energy is the change in the activation energy of the flux that this defect carries, while it's dilute and in equilibrium with the perfect crystal. A strongly bound one soon fills its sites, and then gains less. Another defect may carry more."}, "log10_rates": {"about": "The common logarithm of (kT/h) exp(−E/kT), per second, with that migration barrier as E. The prefactor is assumed, and entropies and correlation are left out, so it may be off by a few powers of ten. It's for a defect that is already there.", "at_100_C": {"easiest direction": {"r²SCAN": -9.8, "PBEsol": -9.7, "RPBE": -8.2, "spread": 1.6}, "perfect crystal": {"r²SCAN": -26.0, "PBEsol": -24.7, "RPBE": -21.7, "spread": 4.3}}, "at_400_C": {"easiest direction": {"r²SCAN": 0.6, "PBEsol": 0.6, "RPBE": 1.5, "spread": 0.9}, "perfect crystal": {"r²SCAN": -8.4, "PBEsol": -7.7, "RPBE": -6.0, "spread": 2.4}}}}, "structures": {"of": "Mg in place of Al, with one Al vacancy, at the boundary, relaxed in r²SCAN", "cell_A": [[8.9808, 0.0, 0.0], [0.0, 9.4666, 0.0], [0.0, 0.0, 25.6128]], "boundary_at_z_A": 12.81, "symbols": "Ir Ir Ir Ir Ir Ir Ir Ir Ir Al Al Al Al Al Al Al Al Al Al Al Al Al Al Al Ir Ir Ir Ir Ir Ir Ir Ir Ir Ir Ir Ir Ir Ir Ir Ir Ir Ir Ir Ir Ir Ir Ir Ir Ir Ir Ir Ir Ir Ir Ir Ir Ir Ir Ir Ir Ir Ir Ir Ir Ir Ir Ir Ir Ir Ir Ir Ir Ir Ir Ir Ir Ir Ir Ir Ir Ir Ir Ir Ir Ir Ir Ir Ir Ir Ir Ir Ir Ir Al Al Al Al Al Al Al Al Al Al Al Al Al Al Al Al Al Al Al Al Al Al Al Al Al Al Al Al Al Al Al Al Al Al Al Al Al Al Al Al Al Al Al Al Al Al Al Al Al Al Al Al Al Al Al Al Al Al Al Al Al Mg", "lowest_form_A": [[0.0, 9.08, 0.0], [0.0, 6.04, 1.29], [0.0, 6.04, 24.32], [2.99, 9.08, 0.0], [2.99, 6.04, 1.29], [2.99, 6.04, 24.32], [5.99, 9.08, 0.0], [5.99, 6.04, 1.29], [5.99, 6.04, 24.32], [1.5, 4.19, 0.0], [1.5, 1.36, 1.3], [1.5, 7.98, 1.96], [1.5, 7.98, 23.66], [1.5, 1.36, 24.31], [4.49, 4.19, 0.0], [4.49, 1.36, 1.3], [4.49, 7.98, 1.96], [4.49, 7.98, 23.66], [4.49, 1.36, 24.31], [7.48, 4.19, 0.0], [7.48, 1.36, 1.3], [7.48, 7.98, 1.96], [7.48, 7.98, 23.66], [7.48, 1.36, 24.31], [-0.0, 3.26, 2.1], [-0.0, 0.4, 3.09], [-0.0, 7.1, 4.06], [-0.0, 4.25, 5.01], [0.0, 1.41, 5.92], [0.01, 8.06, 6.93], [0.01, 5.24, 7.83], [0.01, 2.39, 8.77], [0.02, 9.06, 9.76], [0.0, 6.2, 10.79], [-0.0, 3.38, 11.51], [-0.07, 0.62, 12.81], [-0.0, 3.38, 14.1], [0.0, 6.2, 14.82], [0.02, 9.06, 15.85], [0.01, 2.39, 16.84], [0.01, 5.24, 17.78], [0.01, 8.06, 18.68], [0.0, 1.41, 19.69], [-0.0, 4.25, 20.6], [-0.0, 7.1, 21.55], [-0.0, 0.4, 22.52], [0.0, 3.26, 23.51], [2.99, 3.26, 2.1], [3.0, 0.4, 3.09], [3.0, 7.1, 4.06], [3.0, 4.25, 5.01], [2.99, 1.41, 5.92], [2.99, 8.06, 6.93], [2.99, 5.24, 7.83], [2.99, 2.39, 8.77], [2.97, 9.06, 9.76], [3.0, 6.19, 10.79], [3.0, 3.38, 11.51], [3.06, 0.62, 12.81], [3.0, 3.38, 14.1], [2.99, 6.2, 14.82], [2.97, 9.06, 15.85], [2.99, 2.39, 16.84], [2.99, 5.24, 17.78], [2.99, 8.06, 18.68], [2.99, 1.41, 19.69], [2.99, 4.25, 20.6], [3.0, 7.1, 21.55], [3.0, 0.39, 22.52], [3.0, 3.26, 23.51], [5.99, 3.26, 2.1], [5.99, 0.4, 3.09], [5.99, 7.1, 4.07], [5.99, 4.25, 5.01], [5.99, 1.41, 5.93], [5.99, 8.06, 6.94], [5.99, 5.23, 7.84], [5.99, 2.38, 8.78], [5.99, 9.06, 9.76], [5.99, 6.22, 10.75], [5.99, 3.42, 11.53], [5.99, 0.4, 12.81], [5.99, 3.42, 14.08], [5.99, 6.22, 14.86], [5.99, 9.06, 15.85], [5.99, 2.38, 16.84], [5.99, 5.23, 17.77], [5.99, 8.06, 18.67], [5.99, 1.41, 19.68], [5.99, 4.25, 20.6], [5.99, 7.1, 21.55], [5.99, 0.39, 22.52], [5.99, 3.26, 23.51], [1.5, 5.18, 3.1], [1.5, 2.36, 4.01], [1.5, 8.96, 5.01], [1.5, 6.17, 5.94], [1.5, 3.32, 6.91], [1.5, 0.51, 7.86], [1.5, 7.13, 8.93], [1.5, 4.3, 9.76], [1.5, 1.42, 10.88], [1.5, 5.11, 12.81], [1.5, 1.42, 14.73], [1.5, 4.31, 15.85], [1.5, 7.13, 16.68], [1.5, 0.51, 17.75], [1.5, 3.32, 18.7], [1.5, 6.17, 19.67], [1.5, 8.96, 20.6], [1.5, 2.36, 21.6], [1.5, 5.18, 22.52], [4.49, 5.18, 3.1], [4.49, 2.36, 4.02], [4.49, 8.96, 5.02], [4.49, 6.17, 5.94], [4.49, 3.32, 6.92], [4.47, 0.5, 7.88], [4.47, 7.11, 8.86], [4.48, 4.32, 9.76], [4.5, 1.48, 10.83], [4.44, 8.14, 11.52], [4.47, 5.26, 12.81], [4.44, 8.14, 14.09], [4.5, 1.48, 14.79], [4.48, 4.32, 15.86], [4.47, 7.11, 16.75], [4.47, 0.5, 17.73], [4.49, 3.32, 18.7], [4.49, 6.17, 19.67], [4.49, 8.96, 20.6], [4.49, 2.36, 21.6], [4.49, 5.18, 22.51], [7.48, 5.18, 3.1], [7.48, 2.36, 4.02], [7.48, 8.96, 5.02], [7.48, 6.17, 5.94], [7.49, 3.32, 6.92], [7.51, 0.5, 7.88], [7.51, 7.11, 8.86], [7.5, 4.32, 9.76], [7.48, 1.48, 10.83], [7.54, 8.14, 11.52], [7.51, 5.26, 12.81], [7.54, 8.14, 14.09], [7.48, 1.48, 14.79], [7.5, 4.32, 15.86], [7.51, 7.11, 16.75], [7.51, 0.5, 17.73], [7.49, 3.32, 18.7], [7.48, 6.17, 19.67], [7.48, 8.96, 20.6], [7.48, 2.36, 21.6], [7.48, 5.18, 22.51], [1.5, 7.88, 12.8]], "top_of_the_easiest_route_A": [[0.0, 9.08, 0.0], [0.0, 6.04, 1.29], [0.0, 6.04, 24.32], [2.99, 9.08, 0.0], [2.99, 6.04, 1.29], [2.99, 6.04, 24.32], [5.99, 9.08, 0.0], [5.99, 6.04, 1.29], [5.99, 6.04, 24.32], [1.5, 4.19, 0.0], [1.5, 1.36, 1.3], [1.5, 7.98, 1.96], [1.5, 7.98, 23.66], [1.5, 1.36, 24.31], [4.49, 4.19, 0.0], [4.49, 1.36, 1.3], [4.49, 7.98, 1.96], [4.49, 7.98, 23.66], [4.49, 1.36, 24.31], [7.48, 4.19, 0.0], [7.48, 1.36, 1.3], [7.48, 7.98, 1.96], [7.48, 7.98, 23.66], [7.48, 1.36, 24.31], [-0.0, 3.25, 2.1], [-0.0, 0.38, 3.08], [-0.0, 7.07, 4.05], [-0.0, 4.21, 5.0], [-0.0, 1.36, 5.92], [0.0, 8.01, 6.92], [0.0, 5.18, 7.81], [-0.0, 2.31, 8.76], [0.02, 8.99, 9.77], [-0.0, 6.1, 10.72], [0.0, 3.32, 11.52], [-0.03, 0.58, 12.88], [0.0, 3.49, 14.09], [0.0, 6.3, 14.84], [-0.0, 9.14, 15.9], [0.0, 2.46, 16.86], [0.01, 5.29, 17.78], [0.0, 8.11, 18.69], [0.0, 1.46, 19.7], [0.0, 4.29, 20.61], [0.0, 7.12, 21.56], [0.0, 0.41, 22.52], [0.0, 3.27, 23.52], [2.99, 3.26, 2.1], [2.99, 0.38, 3.08], [2.99, 7.07, 4.04], [2.99, 4.21, 4.98], [2.99, 1.37, 5.9], [2.99, 8.0, 6.89], [3.0, 5.16, 7.77], [3.0, 2.31, 8.74], [3.0, 9.01, 9.64], [3.0, 5.91, 10.57], [3.0, 3.26, 11.5], [3.0, 0.7, 13.0], [3.0, 3.5, 14.09], [3.0, 6.39, 14.7], [3.0, 9.14, 15.87], [3.0, 2.47, 16.85], [3.0, 5.3, 17.77], [3.0, 8.11, 18.68], [2.99, 1.46, 19.7], [2.99, 4.28, 20.61], [2.99, 7.12, 21.55], [2.99, 0.41, 22.52], [3.0, 3.27, 23.52], [5.99, 3.25, 2.1], [5.99, 0.38, 3.08], [5.99, 7.07, 4.05], [5.99, 4.21, 5.0], [5.99, 1.36, 5.92], [5.99, 8.0, 6.92], [5.99, 5.18, 7.81], [6.0, 2.31, 8.76], [5.97, 8.99, 9.77], [6.0, 6.1, 10.72], [5.99, 3.32, 11.52], [6.02, 0.58, 12.88], [5.99, 3.49, 14.09], [5.99, 6.3, 14.84], [6.0, 9.14, 15.9], [5.99, 2.46, 16.86], [5.98, 5.29, 17.78], [5.98, 8.11, 18.69], [5.99, 1.46, 19.7], [5.99, 4.29, 20.61], [5.99, 7.12, 21.56], [5.99, 0.41, 22.52], [5.99, 3.27, 23.52], [1.5, 5.16, 3.09], [1.49, 2.33, 4.01], [1.5, 8.92, 5.0], [1.5, 6.12, 5.92], [1.5, 3.26, 6.9], [1.49, 0.44, 7.84], [1.5, 7.07, 8.89], [1.47, 4.17, 9.71], [1.51, 1.32, 10.87], [1.52, 5.24, 12.71], [1.4, 8.3, 14.01], [1.47, 1.59, 14.83], [1.51, 4.41, 15.85], [1.51, 7.18, 16.73], [1.51, 0.57, 17.78], [1.5, 3.37, 18.71], [1.5, 6.21, 19.68], [1.5, 8.99, 20.61], [1.5, 2.39, 21.61], [1.5, 5.2, 22.52], [4.49, 5.16, 3.09], [4.49, 2.33, 4.01], [4.49, 8.92, 5.0], [4.49, 6.12, 5.92], [4.49, 3.26, 6.9], [4.5, 0.44, 7.84], [4.49, 7.07, 8.89], [4.52, 4.17, 9.71], [4.48, 1.32, 10.87], [4.47, 5.24, 12.71], [4.59, 8.3, 14.01], [4.52, 1.59, 14.83], [4.48, 4.41, 15.85], [4.48, 7.18, 16.73], [4.48, 0.57, 17.78], [4.49, 3.37, 18.71], [4.49, 6.21, 19.68], [4.49, 8.99, 20.61], [4.49, 2.39, 21.61], [4.49, 5.2, 22.52], [7.48, 5.16, 3.09], [7.48, 2.33, 4.01], [7.48, 8.92, 5.01], [7.48, 6.12, 5.93], [7.48, 3.26, 6.91], [7.48, 0.41, 7.91], [7.49, 7.06, 8.85], [7.49, 4.26, 9.76], [7.48, 1.4, 10.81], [7.49, 8.07, 11.51], [7.49, 5.27, 12.75], [7.48, 8.23, 14.08], [7.48, 1.57, 14.79], [7.48, 4.39, 15.86], [7.48, 7.16, 16.76], [7.48, 0.58, 17.79], [7.48, 3.38, 18.72], [7.48, 6.21, 19.68], [7.48, 8.99, 20.61], [7.48, 2.39, 21.61], [7.48, 5.2, 22.52], [3.0, 7.88, 11.91]]}, "run_times": ["search for forms and paths on the learned potential PET-MAD (155 atoms): 1,817 s on 16 vCPUs (AMD EPYC).", "force constants on the learned potential PET-MAD, from which DFT's optimiser starts, 8 runs (155 atoms): 48 to 173 s each on 8 vCPUs (AMD EPYC, Intel Xeon).", "r²SCAN relaxations of forms, paths and saddles in the DFT code, 8 runs (155 atoms): 16 to 93 s each on one H100.", "search for forms and paths on the learned potential PET-MAD, 9 runs (127 to 155 atoms): 2 to 138 s each on 8 vCPUs (AMD EPYC, Intel Xeon).", "r²SCAN single point, with a search for lower electronic states, in the DFT code, 15 runs (127 to 432 atoms): 37 to 101 s each on one H100.", "PBEsol stresses of the perfect crystal, for its lattice, in the DFT code (2 atoms): 8 s on 16 vCPUs (AMD EPYC).", "PBEsol single point, with a search for lower electronic states, in the DFT code, 7 runs (127 to 155 atoms): 17 to 29 s each on one H100.", "RPBE stresses of the perfect crystal, for its lattice, in the DFT code (2 atoms): 8 s on 16 vCPUs (AMD EPYC).", "RPBE single point, with a search for lower electronic states, in the DFT code, 7 runs (127 to 155 atoms): 18 to 31 s each on one H100.", "r²SCAN single point, with a search for lower electronic states, in the DFT code, 2 runs (128 to 156 atoms): 322 to 903 s each on 16 vCPUs (AMD EPYC).", "PBEsol single point, with a search for lower electronic states, in the DFT code (156 atoms): 20 s on one H200.", "RPBE single point, with a search for lower electronic states, in the DFT code (156 atoms): 16 s on one H200.", "r²SCAN relaxations of forms, paths and saddles in the DFT code, 6 runs (127 atoms): 298 to 561 s each on 8 vCPUs (AMD EPYC 9755).", "PBEsol single point, with a search for lower electronic states, in the DFT code (128 atoms): 93 s on 16 vCPUs (AMD EPYC).", "RPBE single point, with a search for lower electronic states, in the DFT code (128 atoms): 83 s on 16 vCPUs (AMD EPYC).", "r²SCAN relaxation (127 atoms): 171 s on 8 vCPUs (AMD EPYC 9755).", "r²SCAN relaxation (431 atoms): 19 s on one H100."]}